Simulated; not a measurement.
{"property": "nucleation of a metal on a surface: a small cluster, flat against heaped", "metal": "Bi", "atoms": 6, "substrate": "bare rutile TiO₂(110)", "series": ["Bi clusters on bare rutile TiO₂(110), by the number of atoms", "Clusters of 6 atoms on bare rutile TiO₂(110), by the metal", "Clusters of 6 Bi atoms, by the substrate"], "slab": "The slab was cut from the bulk crystal, with 3 trilayers, of which the lowest is held. Its back has split water, which stands in for the crystal below. Its cell has 126 atoms. Binding on this face swings with the number of layers. The slab's highest filled level lies in its lower half, about 0.3 eV inside the upper half's gap.", "method": "Plane-wave PAW DFT, with a dipole correction, a 2×2 k-mesh and 0.03 eV of Gaussian smearing, from which the energies are extrapolated to none. r²SCAN+rVV10 (cutoff 570 eV) chose the structures. PBEsol (510 eV) and rev-vdW-DF2 (510 eV) relaxed those again wherever they give a value, with no wider search. All are on r²SCAN+rVV10's lattice. HSE06+D3(BJ) (510 eV) gives single points on r²SCAN+rVV10's structures. In the DFT code each final energy had a search for lower electronic states with collinear spins, which doesn't try every magnetic order. There is no spin–orbit, zero-point or thermal term, and no vibrations were calculated. The free atom is in each method's lowest state, which needn't be the real atom's.", "search": "The learned potentials PET-MAD-S v1.6.0 and PET-OMat-S v1.0.0 (with D3) and a third one relaxed 590 random, grown and altered starts, and any that split or came within 4.3 Å of its periodic image was dropped. r²SCAN+rVV10 at 450 eV on a 1×1 k-mesh shifted off Γ began to relax 20 of their low structures, and went on with 6, of which 3 had the full settings. A potential also chose some of the relaxations' steps, but every structure here ends on DFT's own forces (at most 0.06 eV/Å, or 0.08 in the other relaxed methods).", "definitions": "A cluster is heaped if an atom sits on top of others, or stands over 1.2 Å above one and clearly further from the slab, so an upright one counts. Any other is called flat, and can be tilted, puckered or even three-dimensional. Either may be a saddle. One under which a bond of the slab has parted counts apart, as reacted. Reactions, alloying and defects weren't searched for. But for their difference, the energies are of the lower of flat and heaped, and a positive binding is a gain.", "known_errors": "This method missed our own marks against measurements. In r²SCAN+rVV10, dimers' binding on metals had a median error of 47% (0.09 eV; always guessing the measured median gives 34%), too strong in 6 of 14, with the right sign in 10 of 11 changes over 0.1 eV. Lone atoms' binding, nearly all on metals, had a median error of 26% (0.53 eV; always guessing the measured median gives 15%), too strong in 21 of 26, with the right sign in 48 of 62 changes over 0.1 eV. Whether the flat cluster of six is the lower gave the observed wetting in 50 of 59 pairs, and wrongly said 'wets' in 9 and 'does not wet' in 0, while guessing that metals alone are wetted gets 50. No nitride, silica or passivated face was among these. A search of twice the effort from another seed, on 25 random pairs of this sort, ended over 0.1 eV lower for 8 of 129 structures and as much higher for 1 (by at most 1.2 eV, or 11% of that one's binding against free atoms). It found 6 forms that the first hadn't, and missed 3. With a denser mesh (and a metal one layer thicker) or a wider sheet, the binding per atom of 12 clusters of four against free atoms moved by at most 0.09 eV (2%). Heaped less flat moved by at most 0.11 eV (10% of its mean size), but for one case whose new search missed the lowest heap, by 2.0 eV.", "doubts": ["Some of these results are doubtful; see the notes after them."], "note": "Its flat form's atoms differ in height by 1.0 Å, so that form isn't a level layer.", "energies_eV": {"heaped less flat, for the whole cluster (positive if flat is lower)": {"r²SCAN+rVV10": -1.19, "PBEsol": -1.54, "rev-vdW-DF2": -1.35, "HSE06+D3(BJ)": -0.77}, "binding per atom, against lone adatoms": {"r²SCAN+rVV10": 1.28, "PBEsol": 1.52, "rev-vdW-DF2": 1.39, "HSE06+D3(BJ)": 1.21}, "binding of the last atom, against a lone adatom": {"r²SCAN+rVV10": 1.1, "PBEsol": 1.35, "rev-vdW-DF2": 1.22}, "binding per atom, against free atoms": {"r²SCAN+rVV10": 2.22, "PBEsol": 2.56, "rev-vdW-DF2": 2.49, "HSE06+D3(BJ)": 2.38}, "binding against two clusters, of 4 and 2 atoms": {"r²SCAN+rVV10": 1.15, "PBEsol": 1.42, "rev-vdW-DF2": 1.26, "HSE06+D3(BJ)": 0.63}, "binding against two clusters, of 3 and 3 atoms": {"r²SCAN+rVV10": 0.76, "PBEsol": 0.99, "rev-vdW-DF2": 0.78}}, "agreement_on_the_sign": {"heaped less flat, for the whole cluster (positive if flat is lower)": "all 4 methods agree", "binding per atom, against lone adatoms": "all 4 methods agree"}, "structures_in_r²SCAN+rVV10": {"surface_cell_ang": [[10.97, 0.0], [3.31, 10.46]], "flat": {"shape": "three-dimensional", "raised_atoms": 0, "distances_between_neighbours_ang": [2.93, 2.93, 3.01, 3.06, 3.06, 3.28, 3.28], "each_atom's_nearest_in_the_slab_ang": ["O 3.95", "Ti 3.03, O 3.36, O 3.41, O 3.44", "O 2.16", "Ti 3.03, O 3.36, O 3.41, O 3.44", "O 2.19", "O 2.19"], "heights_over_the_clean_slab's_highest_atom_but_H_ang": [2.7, 1.73, 2.16, 1.73, 2.09, 2.09], "largest_move_of_a_slab_atom_but_H_ang": 0.2, "bader_charge_e": 1.25, "atoms'_Hirshfeld_moments_muB": [0.3, 0.0, 0.0, 0.0, 0.3, 0.3], "moment_of_the_cell_muB": 1.0, "work_function_eV": 3.93, "binding_within_the_cluster_lifted_off_and_frozen_eV": 9.32, "binding_of_that_frozen_cluster_to_the_slab_eV": 2.83, "distance_to_its_periodic_image_ang": 4.6, "atoms_from_its_middle_ang": ["Bi -0.62 0.84 0.61", "Bi -3.27 -0.34 -0.36", "Bi 1.13 -1.55 0.08", "Bi 1.31 3.01 -0.36", "Bi -1.86 -2.88 0.01", "Bi 3.31 0.91 0.01"], "nearest_slab_atoms_ang": ["O 1.09 -1.49 -2.08", "O -1.29 -3.22 -2.08", "O 3.46 0.25 -2.08", "Ti 1.58 2.82 -3.37", "Ti -3.17 -0.66 -3.37", "O -2.72 1.25 -3.27", "O -0.37 2.97 -3.27"]}, "heaped": {"shape": "three-dimensional", "raised_atoms": 1, "distances_between_neighbours_ang": [2.93, 2.93, 2.96, 2.96, 2.99, 3.12, 3.13, 3.13, 3.55, 3.55], "each_atom's_nearest_in_the_slab_ang": ["O 2.18", "O 2.78", "O 2.79", "O 3.86", "O 5.52", "O 2.19"], "heights_over_the_clean_slab's_highest_atom_but_H_ang": [2.09, 2.2, 2.19, 2.55, 4.36, 2.09], "largest_move_of_a_slab_atom_but_H_ang": 0.17, "bader_charge_e": 1.51, "atoms'_Hirshfeld_moments_muB": [0.0, 0.0, 0.0, 0.0, 0.0, 0.0], "moment_of_the_cell_muB": -0.5, "work_function_eV": 3.46, "binding_within_the_cluster_lifted_off_and_frozen_eV": 10.33, "binding_of_that_frozen_cluster_to_the_slab_eV": 3.01, "distance_to_its_periodic_image_ang": 6.6, "atoms_from_its_middle_ang": ["Bi 0.81 -2.53 -0.49", "Bi 0.65 2.33 -0.38", "Bi 2.42 -0.08 -0.39", "Bi -1.88 -1.38 -0.03", "Bi 0.17 0.13 1.78", "Bi -2.17 1.53 -0.49"], "nearest_slab_atoms_ang": ["O 1.12 -3.15 -2.56", "O -2.67 2.02 -2.56", "O -0.32 3.76 -2.57", "O 3.49 -1.44 -2.57"]}}, "states_in_HSE06+D3(BJ)": {"flat": {"moment_of_the_cell_muB": 0.7, "work_function_eV": 3.79}, "heaped": {"moment_of_the_cell_muB": 2.0, "work_function_eV": 3.21}, "clean slab": {"band_edges_from_the_vacuum_on_a_2x2_mesh_through_Gamma_eV": [-8.27, -4.88]}, "D3's_part_of_heaped_less_flat_which_can_jump_with_coordination_eV": 0.47}, "lone_adatom": {"binding_against_the_free_atom_eV": {"r²SCAN+rVV10": 0.94, "PBEsol": 1.04, "rev-vdW-DF2": 1.11, "HSE06+D3(BJ)": 1.17}, "in_r²SCAN+rVV10": {"each_atom's_nearest_in_the_slab_ang": ["O 2.19"], "heights_over_the_clean_slab's_highest_atom_but_H_ang": [1.4], "largest_move_of_a_slab_atom_but_H_ang": 0.22, "bader_charge_e": 0.45, "atoms'_Hirshfeld_moments_muB": [1.0], "moment_of_the_cell_muB": 1.0, "highest_filled_and_lowest_empty_level_on_the_mesh_from_the_vacuum_eV": [-5.34, -4.77]}}, "free_atom's_unpaired_electrons": {"r²SCAN+rVV10": 3.0, "PBEsol": 3.0, "rev-vdW-DF2": 3.0, "HSE06+D3(BJ)": 3.0}, "clean_slab_in_r²SCAN+rVV10": {"band_edges_from_the_vacuum_on_a_2x2_mesh_through_Gamma_eV": [-7.53, -5.3]}, "other_runs": "Those of the lone adatom, the clean slab and the other references are in this pair's record of two atoms, and each smaller cluster's in its own.", "notes_on_the_results": {"doubts": ["The program questioned the state or energy of the flat cluster in HSE06+D3(BJ) (excitonic_instability) and the heaped cluster in HSE06+D3(BJ) (excitonic_instability)."]}, "run_times": ["relaxations with a learned potential, and not DFT, 5 runs (132 atoms): 1 to 37 s each on one shared H100.", "search for a cluster's structures on the learned potential PET-MAD-S v1.6.0 (132 atoms): 934 s on 8 vCPUs (Intel Xeon).", "search for a cluster's structures on the learned potential PET-OMat-S v1.0.0 (132 atoms): 710 s on 8 vCPUs (Intel Xeon).", "r²SCAN+rVV10 points of a first look at a cluster, in the DFT code, 9 runs (132 atoms): 13 to 21 s each on one H100.", "r²SCAN+rVV10 points of a first look at a cluster (first steps chosen on PET-MAD-S v1.6.0, corrected to them), in the DFT code, 6 runs (132 atoms): 21 to 34 s each on one H100.", "r²SCAN+rVV10 points of a first look at a cluster (first steps chosen on PET-OMat-S v1.0.0, corrected to them), in the DFT code, 5 runs (132 atoms): 20 to 33 s each on one H100.", "r²SCAN+rVV10 points that relax a cluster (first steps chosen on PET-MAD-S v1.6.0, corrected to them), in the DFT code, 2 runs (132 atoms): 27 to 42 s each on one H100.", "r²SCAN+rVV10 points that relax a cluster, in the DFT code, 3 runs (132 atoms): 14 to 31 s each on one H100.", "r²SCAN+rVV10 points that relax a cluster (first steps chosen on PET-OMat-S v1.0.0, corrected to them), in the DFT code (132 atoms): 42 s on one H100.", "r²SCAN+rVV10 points that relax a cluster, with the search for lower states (first steps chosen on PET-MAD-S v1.6.0, corrected to them), in the DFT code, 2 runs (132 atoms): 47 to 63 s each on one H100.", "r²SCAN+rVV10 points that relax a cluster, with the search for lower states, in the DFT code (132 atoms): 50 s on one H100.", "PBEsol points that relax a cluster, with the search for lower states (first steps chosen on PET-MAD-S v1.6.0, corrected to them), in the DFT code, 2 runs (132 atoms): 46 to 49 s each on one H100.", "rev-vdW-DF2 points that relax a cluster, with the search for lower states (first steps chosen on PET-MAD-S v1.6.0, corrected to them), in the DFT code, 2 runs (132 atoms): 50 to 79 s each on one H100.", "HSE06+D3(BJ) single point of a cluster on its slab, with the search for lower states, in the DFT code, 2 runs (132 atoms): 113 to 976 s each on one H100.", "r²SCAN+rVV10 single points of a cluster lifted off its slab, with the search for lower states, in the DFT code, 2 runs (6 atoms): 12 to 21 s each on one H100."]}